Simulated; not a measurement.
{"series": "Si at the Σ13 (510)[001] symmetric tilt boundary of bcc metals", "what_changes": "the host", "about": "These values are gathered from the members' own records, and the series may have further members that aren't given here. A pair of members is compared in the methods that have both. The methods disagree on it if two put it in opposite orders, each by more than any stated margin, and it's otherwise too close to tell if one is within that margin. Signs are counted likewise. A percentage is null where the mean size is within the margin. Agreement between methods doesn't show that they're right.", "quantities": [{"quantity": "segregation energy, in eV: the guest's lowest form at the boundary less its lowest in the bulk, so negative where it's bound", "methods_and_checks": ["r²SCAN relaxations, from a learned potential's search, with the other methods as single points on those structures, scaled to their own lattices. They're at 0 K, with one guest in a small periodic cell. In our tests on 14 cases in metals, twice the area moved the lowest segregation energy by 0.04 eV on average (6% of the mean size, and at most 0.20 eV), and the change in the work of separation by 0.05 eV on average (5% of the mean size, and at most 0.39 eV). Harder searches on other potentials found a form over 0.05 eV lower, in the bulk or at the boundary, in none of 40 random cases, and on the faces in 1 of 40. This sort missed its lab check, of segregation energies in metals. Differences between guests' enthalpies in one metal were off by 0.43 eV, or 139% of their measured size. The median of three of our higher-energy boundaries stood for a polycrystal. Ours is the lowest site's energy at 0 K, while a measurement is made hot, and averages over many sites."], "members": [{"member": "Mo", "r²SCAN": -1.05, "PBEsol": -0.88, "RPBE": -0.98}, {"member": "W", "r²SCAN": -2.09, "PBEsol": -1.79, "RPBE": -1.89}], "agreement": {"margin": 0.05, "all methods": {"on_each_member's_sign": {"agree": 2, "disagree": 0}, "on_each_pair's_order": {"agree": 1, "disagree": 0}}, "PBEsol against r²SCAN": {"on_each_member's_sign": {"agree": 2, "disagree": 0}, "on_each_pair's_order": {"agree": 1, "disagree": 0}, "mean_difference": 0.235, "mean_absolute_difference_as_percent_of_the_mean_size": 15.0, "mean_absolute_difference_in_changes_between_members_as_percent_of_their_mean_size": 12.5}, "RPBE against r²SCAN": {"on_each_member's_sign": {"agree": 2, "disagree": 0}, "on_each_pair's_order": {"agree": 1, "disagree": 0}, "mean_difference": 0.135, "mean_absolute_difference_as_percent_of_the_mean_size": 8.6, "mean_absolute_difference_in_changes_between_members_as_percent_of_their_mean_size": 12.5}}}, {"quantity": "change in the ideal work of separation, in eV for each guest, when the boundary is parted into two free faces, with the guest in its lowest form on or just under either face", "methods_and_checks": ["r²SCAN relaxations, from a learned potential's search, with the other methods as single points on those structures, scaled to their own lattices. They're at 0 K, with one guest in a small periodic cell. In our tests on 14 cases in metals, twice the area moved the lowest segregation energy by 0.04 eV on average (6% of the mean size, and at most 0.20 eV), and the change in the work of separation by 0.05 eV on average (5% of the mean size, and at most 0.39 eV). Harder searches on other potentials found a form over 0.05 eV lower, in the bulk or at the boundary, in none of 40 random cases, and on the faces in 1 of 40. This sort passed its lab check, of the sign of a guest's effect on cohesion in metals. Most of those measurements are loose, and the size of the change is unchecked."], "members": [{"member": "Mo", "r²SCAN": -0.75, "PBEsol": -0.73, "RPBE": -0.66}, {"member": "W", "note": "The host's moves on the faces count from a stored cell, which moves by up to 0.3 Å with no guest.", "r²SCAN": -0.85, "PBEsol": -0.93, "RPBE": -0.85}], "agreement": {"margin": 0.05, "all methods": {"on_each_member's_sign": {"agree": 2, "disagree": 0}, "on_each_pair's_order": {"agree": 1, "disagree": 0}}, "PBEsol against r²SCAN": {"on_each_member's_sign": {"agree": 2, "disagree": 0}, "on_each_pair's_order": {"agree": 1, "disagree": 0}, "mean_difference": -0.03, "mean_absolute_difference_as_percent_of_the_mean_size": 6.3, "mean_absolute_difference_in_changes_between_members_as_percent_of_their_mean_size": 100.0}, "RPBE against r²SCAN": {"on_each_member's_sign": {"agree": 2, "disagree": 0}, "on_each_pair's_order": {"agree": 1, "disagree": 0}, "mean_difference": 0.045, "mean_absolute_difference_as_percent_of_the_mean_size": 5.6, "mean_absolute_difference_in_changes_between_members_as_percent_of_their_mean_size": 90.0}}}]}